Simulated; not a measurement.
{"subject": "Diffusion of C as an interstitial along the Σ3 (111)[1-10] symmetric tilt boundary of RuAl (CsCl type)", "series": ["Interstitials diffusing along the Σ3 (111)[1-10] symmetric tilt boundary of RuAl (CsCl type), in which the moving element changes", "Diffusion of C as an interstitial along grain boundaries of RuAl (CsCl type), in which the boundary changes"], "method": "Plane-wave PAW r²SCAN, at a cutoff of 450 eV, with no spin–orbit coupling, zero-point energy, tunnelling or entropy. The periodic cell has 112 sites and one defect, 8.4 Å from its images. Its size is fixed, as are the atoms at its second boundary, 12.5 Å away. The perfect crystal's cell has 128 sites, and meshes that are about as dense. A learned potential proposed the defect's forms and the hops between them, some of several atoms at once, within about 4.5 Å of the boundary. An optimiser of ours then relaxed on r²SCAN's forces the forms that might be lowest, and the forms and saddles of the lowest routes, aiming at 0.03 eV/Å, on 6 k-points and with a Gaussian smearing of 0.25 eV. Those runs had no spin. Hops in which atoms pass from site to site in a ring round the cell, or that take an antisite about half its width from the rest of the defect, were left out. Each relaxed hop was traced from end to end, in steps that move no atom by more than about 1 Å, so a short one may have no points but its ends and its top. No frequencies were calculated. Each energy is a single point on 39 k-points, with a search for lower electronic states, extrapolated from a smearing of 0.15 eV. There the program solves a few k-points and interpolates to the rest, and the search's trials take a coarser mesh. The other methods are such single points on r²SCAN's deciding structures, on 39 k-points, scaled to their own volume of RuAl: PBEsol (390 eV, lengths × 0.9975) and RPBE (390 eV, lengths × 1.0131). Lengths, charges and moments are r²SCAN's. A route is a chain of hops that carries C on without end, at least partly along the named direction, and its migration barrier is its highest point over that defect's lowest form. Each migration barrier counts from the lowest state in its own cell, so where the boundary binds the mover it can have a higher one than the crystal and still carry more.", "known_errors": "In random cases without a gap, a second search, twice as hard and on another potential, changed the easiest direction's value by 0.03 eV on average (2% of the mean value), and by over 0.1 eV in 4 of 32, and the other direction's by 0.02 eV on average (1% of the mean value), and by over 0.1 eV in 3 of 32. In tests, mostly of metals' grain boundaries, a new search in a cell of about twice the area changed the easiest direction's value by 0.15 eV on average (8% of the mean value), and by over 0.1 eV in 7 of 12, and the other direction's by 0.13 eV on average (6% of the mean value), and by over 0.1 eV in 3 of 11. One ordered boundary or interface at 0 K isn't a real one, which is more disordered and has many routes.", "lab_check": "Too few measurements could be compared to pass or fail our migration barriers in conducting compounds. The mean error of r²SCAN was 1.56 eV for 3 loosely measured activation energies of guests in films of TiN (205% of their size, with all of ours too high). Such measurements disagree widely, and a film may have open gaps between its grains.", "clean_boundary": {"method": "r²SCAN", "crystal": "CsCl type", "sigma": 3, "disorientation_deg": 60.0, "energy_J_m2": 1.557, "excess_volume_A": 0.43, "roomiest_hole_radius_A": 2.08, "roomiest_hole_radius_in_the_bulk_A": 1.67, "repeat_in_coincidence_cells": 1, "found_by": "A search of 1,140 trials on interatomic potentials, ranked by the learned PET-MAD, varied the grains' slide, the boundary's number of atoms and its repeat, at the crystal's composition. r²SCAN relaxed the lowest candidates, and this is the lowest of those that ended soundly, or the simplest that ties with it."}, "in_the_perfect_crystal": [{"defect": "C as an interstitial", "searched": {"PET-MAD": {"starts": 23, "forms": 2, "paths": 15}, "r²SCAN": {"forms": 2, "paths": 1}}, "forms": [{"form": "A", "C": {"neighbours_A": {"Al": [1.93, 1.93], "Ru": [2.02, 2.02, 2.02, 2.02]}, "next_atom_beyond_those_A": 3.36, "Voronoi_volume_A3": 7.9, "Bader_charge_e": -1.61}, "over_the_lowest_form_eV": {"r²SCAN": 0.0}}, {"form": "B", "C": {"neighbours_A": {"Ru": [1.78, 1.78], "Al": [2.2, 2.2, 2.2, 2.2]}, "next_atom_beyond_those_A": 3.33, "Voronoi_volume_A3": 8.6, "Bader_charge_e": -1.56}, "over_the_lowest_form_eV": {"r²SCAN": 1.31}}], "main_hops": [{"hop": 1, "between_forms": ["B", "A"], "atoms_that_move_A": [["C", 1.49]], "C_at_the_top": {"neighbours_A": {"Ru": [1.81, 1.81], "Al": [2.04, 2.04]}, "next_atom_beyond_those_A": 2.54, "Voronoi_volume_A3": 8.9, "Bader_charge_e": -1.43}, "top_over_its_two_ends_eV": {"r²SCAN": [0.4, 1.72]}, "top_over_the_lowest_form_eV": {"r²SCAN": 1.72}}], "lowest_route_in_any_direction": {"hops_in_a_repeat": 2, "repeat_A": 2.98, "highest_hop": 1, "migration_barrier_eV": {"r²SCAN": 1.72, "PBEsol": 1.73, "RPBE": 1.55}}}], "at_the_boundary": [{"defect": "C as an interstitial", "searched": {"PET-MAD": {"starts": 45, "forms": 8, "paths": 83}, "r²SCAN": {"forms": 5, "paths": 2, "further_tops_looked_at": 4}}, "forms": [{"form": "A", "C": {"height_A": 4.46, "neighbours_A": {"Al": [1.92, 1.93], "Ru": [2.0, 2.0, 2.07, 2.07]}, "next_atom_beyond_those_A": 3.29, "Voronoi_volume_A3": 8.0, "Bader_charge_e": -1.61}, "over_the_lowest_form_eV": {"r²SCAN": 0.0}}, {"form": "B", "C": {"height_A": 2.78, "neighbours_A": {"Ru": [1.94, 2.0, 2.0, 2.15], "Al": [2.01, 2.07]}, "next_atom_beyond_those_A": 3.25, "Voronoi_volume_A3": 8.6, "Bader_charge_e": -1.45}, "atoms_between_sites": ["Al", "C"], "host_atoms_well_off_their_sites": 1, "over_the_lowest_form_eV": {"r²SCAN": 0.04}}, {"form": "C", "C": {"height_A": 1.21, "neighbours_A": {"Ru": [1.94, 1.94, 1.95], "Al": [1.95, 1.97]}, "next_atom_beyond_those_A": 3.17, "Voronoi_volume_A3": 9.6, "Bader_charge_e": -1.55}, "over_the_lowest_form_eV": {"r²SCAN": 0.27}}, {"form": "D", "C": {"height_A": 0.0, "neighbours_A": {"Ru": [2.0, 2.0], "Al": [2.12, 2.12, 2.22, 2.22]}, "next_atom_beyond_those_A": 3.2, "Voronoi_volume_A3": 10.0, "Bader_charge_e": -1.82}, "over_the_lowest_form_eV": {"r²SCAN": 0.76}}], "main_hops": [{"hop": 1, "between_forms": ["D", "C"], "atoms_that_move_A": [["C", 1.72]], "C_at_the_top": {"height_A": 0.24, "neighbours_A": {"Ru": [2.05, 2.07, 2.41], "Al": [2.06, 2.07, 2.37, 2.59]}, "next_atom_beyond_those_A": 3.01, "Voronoi_volume_A3": 10.3, "Bader_charge_e": -1.64}, "top_over_its_two_ends_eV": {"r²SCAN": [0.2, 0.7]}, "top_over_the_lowest_form_eV": {"r²SCAN": 0.97}}, {"hop": 2, "between_forms": ["C", "C"], "atoms_that_move_A": [["C", 1.77]], "C_at_the_top": {"height_A": 1.26, "neighbours_A": {"Ru": [1.85, 2.09, 2.1, 2.33], "Al": [1.9, 2.42]}, "next_atom_beyond_those_A": 2.73, "Voronoi_volume_A3": 9.3, "Bader_charge_e": -1.34}, "top_over_its_two_ends_eV": {"r²SCAN": [0.73, 0.73]}, "top_over_the_lowest_form_eV": {"r²SCAN": 1.0}}], "lowest_route_along_[1-10]": {"hops_in_a_repeat": 3, "repeat_A": {"[1-10]": 2.11, "[11-2]": 3.65}, "highest_hop": 2, "migration_barrier_eV": {"r²SCAN": 1.0, "PBEsol": 1.06, "RPBE": 0.94}}, "lowest_route_along_[11-2]": {"hops_in_a_repeat": 3, "repeat_A": {"[1-10]": 2.11, "[11-2]": 3.65}, "highest_hop": 2, "migration_barrier_eV": {"r²SCAN": 1.0, "PBEsol": 1.06, "RPBE": 0.94}}}], "result": {"in the perfect crystal": {"migration_barrier_eV": {"r²SCAN": 1.72, "PBEsol": 1.73, "RPBE": 1.55}}, "along [1-10]": {"migration_barrier_eV": {"r²SCAN": 1.0, "PBEsol": 1.06, "RPBE": 0.94}}, "along [11-2]": {"migration_barrier_eV": {"r²SCAN": 1.0, "PBEsol": 1.06, "RPBE": 0.94}}, "segregation_energy_eV_negative_if_bound": {"r²SCAN": 0.38, "PBEsol": 0.27, "RPBE": 0.33}, "easiest_top_over_the_lowest_state_in_the_perfect_crystal_eV": {"r²SCAN": 1.38, "PBEsol": 1.33, "RPBE": 1.27}, "easiest_direction_less_the_perfect_crystal_eV": {"r²SCAN": -0.72, "PBEsol": -0.67, "RPBE": -0.61}, "agreement": "The methods agree on the sign. In r²SCAN, PBEsol and RPBE the migration barrier is lower along the boundary. They span 0.11 eV, or 15% of the largest.", "with_the_segregation_energy_counted": {"about": "That difference plus the segregation energy is the change in the activation energy of the flux that this defect carries, while it's dilute and in equilibrium with the perfect crystal. A strongly bound one soon fills its sites, and then gains less. Another defect may carry more.", "easiest_direction_less_the_perfect_crystal_eV": {"r²SCAN": -0.34, "PBEsol": -0.4, "RPBE": -0.28}, "agreement": "The methods agree on the sign. In r²SCAN, PBEsol and RPBE that flux has a lower activation energy along the boundary. They span 0.12 eV, or 30% of the largest."}, "log10_rates": {"about": "The common logarithm of (kT/h) exp(−E/kT), per second, with that migration barrier as E. The prefactor is assumed, and entropies and correlation are left out, so it may be off by a few powers of ten. It's for a defect that is already there.", "at_100_C": {"easiest direction": {"r²SCAN": -0.6, "PBEsol": -1.4, "RPBE": 0.2, "spread": 1.6}, "perfect crystal": {"r²SCAN": -10.3, "PBEsol": -10.5, "RPBE": -8.0, "spread": 2.5}}, "at_400_C": {"easiest direction": {"r²SCAN": 5.7, "PBEsol": 5.2, "RPBE": 6.1, "spread": 0.9}, "perfect crystal": {"r²SCAN": 0.3, "PBEsol": 0.2, "RPBE": 1.5, "spread": 1.3}}}}, "structures": {"of": "C as an interstitial, at the boundary, relaxed in r²SCAN", "cell_A": [[8.4373, 0.0, 0.0], [4.2186, 7.3069, 0.0], [0.0, 0.0, 24.9677]], "boundary_at_z_A": 12.48, "symbols": "Al Ru Al Al Ru Al Ru Al Al Ru Al Ru Al Al Ru Al Ru Al Al Ru Ru Al Ru Al Ru Al Ru Al Ru Al Ru Al Ru Al Ru Al Ru Al Ru Al Ru Al Ru Ru Al Ru Al Ru Al Ru Al Ru Al Ru Al Ru Al Ru Al Ru Al Ru Al Ru Al Ru Ru Al Ru Al Ru Al Ru Al Ru Al Ru Al Ru Al Ru Al Ru Al Ru Al Ru Al Ru Ru Al Ru Al Ru Al Ru Al Ru Al Ru Al Ru Al Ru Al Ru Al Ru Al Ru Al Ru C", "lowest_form_A": [[4.22, 1.22, 0.0], [2.11, 0.0, 1.16], [2.11, 2.44, 1.96], [2.11, 2.44, 23.01], [2.11, 0.0, 23.81], [6.33, 4.87, 0.0], [4.22, 3.65, 1.16], [4.22, 6.09, 1.96], [4.22, 6.09, 23.01], [4.22, 3.65, 23.81], [8.44, 1.22, 0.0], [6.33, 0.0, 1.16], [6.33, 2.44, 1.96], [6.33, 2.44, 23.01], [6.33, 0.0, 23.81], [10.55, 4.87, 0.0], [8.44, 3.65, 1.16], [8.44, 6.09, 1.96], [8.44, 6.09, 23.01], [8.44, 3.65, 23.81], [4.22, 1.22, 2.61], [2.11, 0.0, 3.76], [2.11, 2.44, 4.43], [4.23, 1.23, 5.33], [2.11, 0.03, 6.33], [2.11, 2.75, 6.84], [4.11, 1.21, 8.01], [2.11, -0.41, 9.04], [2.11, 2.33, 9.77], [4.21, 1.14, 10.6], [2.11, -0.08, 11.48], [2.11, 2.36, 12.48], [2.11, -0.04, 13.8], [4.24, 1.19, 14.47], [2.11, 2.4, 15.11], [2.11, -0.02, 16.31], [4.22, 1.2, 17.0], [2.11, 2.42, 17.86], [2.11, -0.02, 18.76], [4.22, 1.2, 19.62], [2.11, 2.42, 20.49], [2.11, -0.01, 21.23], [4.22, 1.21, 22.36], [6.33, 4.88, 2.61], [4.22, 3.67, 3.74], [4.23, 6.11, 4.51], [6.33, 4.89, 5.33], [4.27, 3.66, 6.23], [4.21, 6.06, 7.13], [6.33, 4.78, 7.97], [4.22, 3.64, 8.75], [4.17, 6.01, 9.87], [6.33, 4.77, 10.59], [4.2, 3.57, 11.34], [4.22, 6.02, 12.5], [4.21, 3.6, 13.67], [6.33, 4.81, 14.47], [4.22, 6.06, 15.12], [4.22, 3.63, 16.25], [6.33, 4.85, 17.0], [4.22, 6.07, 17.86], [4.22, 3.64, 18.74], [6.33, 4.85, 19.62], [4.22, 6.07, 20.49], [4.22, 3.64, 21.22], [6.33, 4.87, 22.36], [8.44, 1.22, 2.61], [6.33, 0.01, 3.76], [6.33, 2.44, 4.48], [8.42, 1.23, 5.33], [6.33, 0.02, 6.28], [6.33, 2.4, 7.11], [8.55, 1.21, 8.01], [6.33, -0.02, 8.76], [6.33, 2.34, 9.81], [8.45, 1.14, 10.6], [6.33, -0.08, 11.35], [6.33, 2.37, 12.48], [6.33, -0.05, 13.67], [8.41, 1.19, 14.47], [6.33, 2.4, 15.13], [6.33, -0.02, 16.25], [8.44, 1.2, 17.0], [6.33, 2.42, 17.86], [6.33, -0.02, 18.74], [8.44, 1.2, 19.62], [6.33, 2.42, 20.49], [6.33, -0.01, 21.22], [8.44, 1.21, 22.36], [10.55, 4.89, 2.62], [8.43, 3.67, 3.74], [8.42, 6.11, 4.51], [10.55, 4.92, 5.32], [8.39, 3.66, 6.23], [8.45, 6.06, 7.13], [10.55, 4.89, 8.02], [8.43, 3.64, 8.75], [8.48, 6.01, 9.87], [10.55, 4.76, 10.56], [8.46, 3.56, 11.34], [8.43, 6.02, 12.5], [8.44, 3.6, 13.67], [10.55, 4.83, 14.46], [8.43, 6.06, 15.12], [8.44, 3.63, 16.25], [10.55, 4.85, 16.99], [8.44, 6.07, 17.86], [8.44, 3.64, 18.74], [10.55, 4.85, 19.62], [8.44, 6.07, 20.49], [8.44, 3.64, 21.22], [10.55, 4.87, 22.36], [2.11, 1.23, 8.02]], "top_of_the_easiest_route_A": [[4.22, 1.22, 0.0], [2.11, 0.0, 1.16], [2.11, 2.44, 1.96], [2.11, 2.44, 23.01], [2.11, 0.0, 23.81], [6.33, 4.87, 0.0], [4.22, 3.65, 1.16], [4.22, 6.09, 1.96], [4.22, 6.09, 23.01], [4.22, 3.65, 23.81], [8.44, 1.22, 0.0], [6.33, 0.0, 1.16], [6.33, 2.44, 1.96], [6.33, 2.44, 23.01], [6.33, 0.0, 23.81], [10.55, 4.87, 0.0], [8.44, 3.65, 1.16], [8.44, 6.09, 1.96], [8.44, 6.09, 23.01], [8.44, 3.65, 23.81], [4.22, 1.22, 2.6], [2.11, -0.0, 3.73], [2.11, 2.44, 4.45], [4.22, 1.22, 5.31], [2.11, -0.01, 6.2], [2.11, 2.44, 6.99], [4.22, 1.22, 7.91], [2.11, -0.02, 8.69], [2.11, 2.44, 9.53], [4.18, 1.25, 10.44], [2.11, -0.05, 11.27], [2.13, 2.46, 11.86], [2.12, 0.26, 13.63], [4.29, 1.18, 14.53], [2.14, 2.46, 15.59], [2.11, -0.05, 16.25], [4.22, 1.22, 17.04], [2.1, 2.43, 18.1], [2.11, -0.02, 18.76], [4.22, 1.22, 19.65], [2.11, 2.43, 20.55], [2.11, -0.01, 21.24], [4.22, 1.22, 22.37], [6.33, 4.87, 2.61], [4.22, 3.66, 3.73], [4.22, 6.09, 4.47], [6.33, 4.87, 5.33], [4.23, 3.66, 6.2], [4.22, 6.09, 7.09], [6.33, 4.88, 7.95], [4.24, 3.67, 8.69], [4.18, 6.12, 9.83], [6.33, 4.88, 10.45], [4.27, 3.69, 11.26], [4.24, 6.08, 12.53], [3.96, 3.5, 13.62], [6.31, 4.86, 14.46], [4.25, 6.08, 15.15], [4.27, 3.69, 16.24], [6.33, 4.87, 17.02], [4.22, 6.09, 17.87], [4.22, 3.66, 18.76], [6.32, 4.87, 19.64], [4.21, 6.09, 20.49], [4.23, 3.66, 21.24], [6.33, 4.87, 22.36], [8.44, 1.22, 2.6], [6.33, 0.0, 3.72], [6.33, 2.44, 4.47], [8.44, 1.22, 5.31], [6.33, 0.0, 6.19], [6.33, 2.44, 7.08], [8.43, 1.22, 7.91], [6.33, 0.0, 8.65], [6.33, 2.39, 9.83], [8.49, 1.25, 10.44], [6.34, 0.01, 11.22], [6.32, 2.47, 12.53], [6.34, 0.01, 13.56], [8.39, 1.19, 14.52], [6.33, 2.48, 15.15], [6.33, 0.0, 16.21], [8.44, 1.22, 17.03], [6.33, 2.44, 17.87], [6.33, 0.0, 18.75], [8.44, 1.22, 19.65], [6.33, 2.43, 20.49], [6.33, -0.0, 21.23], [8.43, 1.21, 22.37], [10.55, 4.87, 2.6], [8.44, 3.66, 3.73], [8.44, 6.09, 4.47], [10.55, 4.87, 5.31], [8.43, 3.66, 6.2], [8.44, 6.09, 7.08], [10.55, 4.88, 7.91], [8.42, 3.67, 8.7], [8.48, 6.12, 9.82], [10.55, 4.83, 10.44], [8.39, 3.69, 11.27], [8.43, 6.09, 12.51], [8.66, 3.54, 13.63], [10.55, 4.95, 14.53], [8.39, 6.06, 15.14], [8.39, 3.68, 16.25], [10.54, 4.88, 17.04], [8.44, 6.09, 17.88], [8.42, 3.66, 18.76], [10.55, 4.87, 19.65], [8.44, 6.09, 20.49], [8.43, 3.66, 21.24], [10.55, 4.88, 22.37], [10.38, 2.34, 13.75]]}, "run_times": ["search for forms and paths on the learned potential PET-MAD (113 atoms): 738 s on 16 vCPUs (AMD EPYC).", "r²SCAN relaxations of forms, paths and saddles in the DFT code, 10 runs (113 to 129 atoms): 161 to 533 s each on 8 vCPUs (AMD EPYC, Intel Xeon).", "search for forms and paths on the learned potential PET-MAD, 8 runs (113 to 129 atoms): 3 to 668 s each on 8 vCPUs (AMD EPYC).", "r²SCAN single point, with a search for lower electronic states, in the DFT code, 7 runs (112 to 113 atoms): 464 to 2,611 s each on 8 vCPUs (AMD EPYC, Intel Xeon).", "PBEsol stresses of the perfect crystal, for its lattice, in the DFT code (2 atoms): 5 s on 16 vCPUs (AMD EPYC).", "PBEsol single point, with a search for lower electronic states, in the DFT code, 5 runs (112 to 113 atoms): 294 to 956 s each on 8 vCPUs (AMD EPYC, Intel Xeon).", "RPBE stresses of the perfect crystal, for its lattice, in the DFT code (2 atoms): 5 s on 16 vCPUs (AMD EPYC).", "RPBE single point, with a search for lower electronic states, in the DFT code, 5 runs (112 to 113 atoms): 279 to 1,344 s each on 8 vCPUs (AMD EPYC, Intel Xeon).", "r²SCAN single point, with a search for lower electronic states, in the DFT code, 3 runs (129 atoms): 39 to 42 s each on one H100.", "PBEsol single point, with a search for lower electronic states, in the DFT code, 3 runs (128 to 129 atoms): 20 to 23 s each on one H100.", "RPBE single point, with a search for lower electronic states, in the DFT code, 2 runs (129 atoms): 25 s each on one H100.", "r²SCAN single point, with a search for lower electronic states, in the DFT code (128 atoms): 28 s on one H200.", "RPBE single point, with a search for lower electronic states, in the DFT code (128 atoms): 21 s on one H200."]}